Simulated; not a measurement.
{"property": "binding of a point defect to a dislocation", "host": "W", "host_structure": "bcc", "dislocation": "⟨100⟩ edge dislocation", "burgers_vector": "⟨100⟩, 3.15 Å long", "line": "⟨011⟩", "glide_plane": "{011}", "defect": "Bi in place of W", "series": ["Substitutes for W, and its vacancy, at the ⟨100⟩ edge dislocation in W, by defect", "Bi in place of W at the dislocations of W, by dislocation", "Substitutional Bi at the ⟨100⟩ edge dislocation in bcc elements, by host"], "definition": "The defect's energy in the perfect crystal less that at its best place found at the core, each over the same cell without it, so that a positive value means attraction. The defect is defined by the atoms added and removed, and may take any shape.", "cell": "A periodic cell of 588 atoms, 8.9 Å long along the line, has two straight dislocations of opposite sign. Each lies 20 Å from the nearest other, and the cell was strained to cancel its mean normal stresses across the line, which leaves shear stresses of up to 0.7 GPa. One dislocation takes the defect.", "method": "Plane-wave PAW DFT in our DFT code, at 0 K, with no vibrations or spin–orbit coupling. Every run has a cutoff of 330 eV (the middle of its fade, and below the program's default for many elements), with our DFT code's larger frozen core for W, and Gaussian smearing of 0.25 eV. PBEsol relaxed the structures, at its own lattice. The values in r²SCAN and RPBE are single points on those, scaled to each one's own volume. Each supercell's energy follows our DFT code's search for lower electronic states, magnetic ones included. The reference is a perfect supercell of 252 atoms with the same length along the line. Forces are under 0.02 eV/Å, with the atoms over 11 Å across the line from the defect held, on a 1×1×2 k-mesh that is shifted by a quarter step. Half-shifted meshes of 2×2×7 and 3×3×7 in the two cells, run from the same moments with no new search, change PBEsol's binding by -0.07 eV, which is added to each method's value. They also decide between places within 0.08 eV.", "search": "At the core the learned potential PET-MAD made 47 relaxations, from unlike sites and from random leaps. DFT relaxed 4 structures: the lowest of those and some sites picked for their strain or bonding. The perfect crystal was searched likewise, with 1 in DFT.", "known_errors": "This kind of calculation narrowly missed its check against measurements. r²SCAN gave 9 of 13 bindings within a factor of 1.5 (median error 18%), while H in Al, N in Fe, O in Ta and Ag in Al were 36 to 70% too weak. Differences between like cases had 13 of 16 signs right, but a median error of 53%, where 50% was allowed. That covers only the hosts Al, Fe, Ni, Cu, Ag, Ta and W. In a test with embedded-atom potentials, this cell bound a vacancy 3% more strongly in W and 0% more strongly in Fe than a cell over twice as wide. In 5 DFT repeats, a line at least half as long again changed the binding by 0.015 eV (3%) on average. In 11 random cases, a search twice as wide and from another seed changed none by over 0.03 eV (3%). On nine bindings in Al, Cu, Mo and W, eight of them in smaller cells, r²SCAN in VASP differed by 0.012 eV (2%) on average, and by at most 0.035 eV (9%). On 27 in Al, Nb and Ta it differed by 0.029 eV (4%) on average, and most for Fe, whose moments differed too: by 0.12 eV (14%) in Ta, and by 0.23 eV in Nb, where our DFT code found no binding. In 58 tests of r²SCAN, PBEsol and RPBE on small cells, these settings gave forces within 0.5% of those at 600 eV with the default cores.", "binding_energy_eV": {"PBEsol": 3.21, "r²SCAN": 3.3, "RPBE": 3.2}, "agreement": "All find attraction. They span 0.10 eV, or 3% of their mean size.", "by_place": {"about": "PBEsol's binding at each unlike place that it relaxed, on the relaxations' mesh, plus the finer meshes' change of the best place's binding. So the other rows can be 0.1 eV off.", "columns": ["x from the core's middle (Å)", "y", "the clean site's volume (% over the crystal's)", "nearest atoms", "binding (eV)"], "rows": [[0.8, 1.3, 24.5, "9 W at 2.68–3.29 Å", 3.21], [0.8, -0.8, -5.7, "9 W at 2.69–3.08 Å", 1.38], [16.0, -0.6, -0.1, "14 W at 2.80–3.20 Å", -0.03, "between the dislocations"]]}, "structures_in_PBEsol": {"about": "Of the main states. Atoms are given in Å from the guest, with z along the line, and at the core y normal to {011}. The crystal's nearest neighbours are 2.73 Å apart. A Löwdin charge depends on its basis, and suits only a comparison of the two places.", "clean_core": {"atoms_unlike_the_crystal's_by_common_neighbour_analysis_in_4.46_ang_of_line": {"other": 10}}, "at_the_core": {"ang_from_the_core's_middle": 1.5, "side": "away from the extra half-plane (stretched)", "clean_site's_Voronoi_volume_percent_over_the_crystal's": 24.5, "nearest_atoms": "9 W at 2.68–3.29 Å", "ang_off_its_site": 0.66, "host_atoms_that_moved_over_0.3_bonds": 0, "Lowdin_charge_e": -0.06, "moment_added_to_the_cell_muB": 0.0, "atoms": ["Bi 0.00 0.00 0.00", "W -0.03 -2.68 0.00", "W 2.03 1.99 0.00", "W -2.03 2.02 0.00", "W -0.17 1.89 2.30", "W -0.17 1.89 -2.31", "W 2.34 -0.11 -2.25", "W 2.34 -0.11 2.25", "W -2.37 -0.10 2.27", "W -2.37 -0.10 -2.28", "W 1.35 -2.51 -2.25", "W 1.35 -2.51 2.25", "W 2.79 -2.39 0.00", "W -1.45 -2.54 2.23", "W -1.45 -2.54 -2.23", "W -2.86 -2.37 0.00", "W 3.95 -0.06 0.00", "W -3.98 -0.02 0.00", "W -0.02 4.06 0.00"]}, "in_the_perfect_crystal": {"nearest_atoms": "14 W at 2.81–3.18 Å", "ang_off_its_site": 0.0, "host_atoms_that_moved_over_0.3_bonds": 0, "Lowdin_charge_e": 0.06, "moment_added_to_the_cell_muB": 0.0, "atoms": ["Bi 0.00 0.00 0.00", "W 1.63 0.00 -2.29", "W -1.63 0.00 2.29", "W -1.63 0.00 -2.29", "W 1.63 0.00 2.29", "W -1.63 -2.30 0.00", "W 1.63 2.30 0.00", "W 1.63 -2.30 0.00", "W -1.63 2.30 0.00", "W 0.00 2.25 -2.24", "W 0.00 -2.25 2.24", "W 0.00 -2.25 -2.24", "W 0.00 2.25 2.24", "W 3.18 0.00 0.00", "W -3.18 0.00 0.00"]}}, "run_times": ["PBEsol relaxation of the host alone in the dipole's cell, with a search for lower electronic states, in our DFT code (588 atoms): 131 s on one H200.", "a search of a defect's sites and shapes, with the learned potential PET-MAD, 2 runs (252 to 588 atoms): 84 to 193 s each on 16 vCPUs (AMD EPYC).", "PBEsol relaxation of the defect in the dipole's cell, with a search for lower electronic states, in our DFT code, 4 runs (588 atoms): 123 to 136 s each on one H100.", "PBEsol single point of the host alone in the dipole's cell, on a finer mesh, in our DFT code (588 atoms): 66 s on one H200.", "PBEsol single point of the defect in the dipole's cell, on a finer mesh, in our DFT code (588 atoms): 73 s on one H100.", "r²SCAN single point of the defect in the dipole's cell, with a search for lower electronic states, in our DFT code (588 atoms): 180 s on one H100.", "r²SCAN single point of the host alone in the dipole's cell, with a search for lower electronic states, in our DFT code (588 atoms): 182 s on one H200.", "RPBE single point of the defect in the dipole's cell, with a search for lower electronic states, in our DFT code (588 atoms): 110 s on one H100.", "RPBE single point of the host alone in the dipole's cell, with a search for lower electronic states, in our DFT code (588 atoms): 100 s on one H200.", "PBEsol relaxation of the host alone in the perfect supercell, with a search for lower electronic states, in our DFT code (252 atoms): 553 s on 16 vCPUs (AMD EPYC).", "PBEsol relaxation of the defect in the perfect supercell, with a search for lower electronic states, in our DFT code (252 atoms): 33 s on one H100.", "PBEsol single point of the host alone in the perfect supercell, on a finer mesh, in our DFT code (252 atoms): 38 s on one H200.", "PBEsol single point of the defect in the perfect supercell, on a finer mesh, in our DFT code (252 atoms): 32 s on one H100.", "r²SCAN single point of the defect in the perfect supercell, with a search for lower electronic states, in our DFT code (252 atoms): 42 s on one H100.", "r²SCAN single point of the host alone in the perfect supercell, with a search for lower electronic states, in our DFT code (252 atoms): 1,137 s on 16 vCPUs (AMD EPYC).", "RPBE single point of the defect in the perfect supercell, with a search for lower electronic states, in our DFT code (252 atoms): 27 s on one H100.", "RPBE single point of the host alone in the perfect supercell, with a search for lower electronic states, in our DFT code (252 atoms): 642 s on 16 vCPUs (AMD EPYC)."]}